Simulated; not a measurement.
{"series": "Adsorption of oxidants on α-cristobalite SiO₂(101) with 4.9 Si–H per nm²", "what_changes": "the oxidant", "about": "These values are gathered from the members' own records, and the series may have further members that aren't given here. A pair of members is compared in the methods that have both. The methods disagree on it if two put it in opposite orders, each by more than any stated margin, and it's otherwise too close to tell if one is within that margin. Signs are counted likewise. A percentage is null where the mean size is within the margin. Agreement between methods doesn't show that they're right.", "quantities": [{"quantity": "adsorption energy, in eV", "methods_and_checks": ["Plane-wave PAW DFT, with one adsorbate in a periodic slab's cell. A learned potential proposed the poses, r²SCAN+rVV10 relaxed the best, and the other functionals took its lowest structure, which they relaxed again on metals and left as it was elsewhere, so another form may be lower in them. Each value is for the lowest structure found in which the adsorbate stays whole, counted from the clean slab and the free adsorbate, and is negative for binding. A member that reacted in every start, or in effect in its lowest structure, is missing. Reactions weren't searched for and no barrier was calculated, so a member with no remark on a lower product may be only metastable too. Members can also differ in their cell, as each one's coverage shows, and unlike surfaces in their slab's thickness and in how fully they're ended."], "members": [{"member": "H2O", "note": "0.6 per nm²; hydrogen-bonded; its class is unchecked against measurements", "r²SCAN+rVV10": -0.28, "rev-vdW-DF2": -0.22, "RPBE-D3": -0.2, "HSE06-D3": -0.23, "ωB97M-V": -0.26}, {"member": "O2", "note": "0.6 per nm²; no bond to the surface; the search also met a lower product of a reaction, at -2.35 eV in r²SCAN+rVV10; its class is unchecked against measurements", "r²SCAN+rVV10": -0.14, "rev-vdW-DF2": -0.1, "RPBE-D3": -0.1, "HSE06-D3": -0.1, "ωB97M-V": -0.13}, {"member": "O3", "note": "0.6 per nm²; no bond to the surface; the search also met a lower product of a reaction, at -7.85 eV in r²SCAN+rVV10; its class is unchecked against measurements", "r²SCAN+rVV10": -0.25, "rev-vdW-DF2": -0.17, "RPBE-D3": -0.13, "HSE06-D3": -0.15, "ωB97M-V": -0.22}], "agreement": {"margin": 0.05, "all methods": {"on_each_member's_sign": {"agree": 3, "disagree": 0}, "on_each_pair's_order": {"agree": 1, "disagree": 0, "too_close_to_tell": 2}}, "rev-vdW-DF2 against r²SCAN+rVV10": {"on_each_member's_sign": {"agree": 3, "disagree": 0}, "on_each_pair's_order": {"agree": 2, "disagree": 0, "too_close_to_tell": 1}, "mean_difference": 0.06, "mean_absolute_difference_as_percent_of_the_mean_size": 26.9, "mean_absolute_difference_in_changes_between_members_as_percent_of_their_mean_size": 28.6}, "RPBE-D3 against r²SCAN+rVV10": {"on_each_member's_sign": {"agree": 3, "disagree": 0}, "on_each_pair's_order": {"agree": 1, "disagree": 0, "too_close_to_tell": 2}, "mean_difference": 0.08, "mean_absolute_difference_as_percent_of_the_mean_size": 35.8, "mean_absolute_difference_in_changes_between_members_as_percent_of_their_mean_size": 57.1}, "HSE06-D3 against r²SCAN+rVV10": {"on_each_member's_sign": {"agree": 3, "disagree": 0}, "on_each_pair's_order": {"agree": 1, "disagree": 0, "too_close_to_tell": 2}, "mean_difference": 0.0633, "mean_absolute_difference_as_percent_of_the_mean_size": 28.4, "mean_absolute_difference_in_changes_between_members_as_percent_of_their_mean_size": 42.9}, "ωB97M-V against r²SCAN+rVV10": {"on_each_member's_sign": {"agree": 3, "disagree": 0}, "on_each_pair's_order": {"agree": 2, "disagree": 0, "too_close_to_tell": 1}, "mean_difference": 0.02, "mean_absolute_difference_as_percent_of_the_mean_size": 9.0, "mean_absolute_difference_in_changes_between_members_as_percent_of_their_mean_size": 14.3}}}]}